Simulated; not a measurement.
{"material": "amorphous Si₇₉Y₂₁ oxynitride with 9% N", "family": "silicate, aluminate and oxynitride glasses", "design": {"Al": 0, "Mg": 0, "Sr": 0, "La": 0, "Y": 21, "Sc": 0, "Ta": 0, "Ti": 0, "nitrogen": 9}, "nominal_atomic_percent": {"Si": 28.08, "Y": 7.46, "O": 58.66, "N": 5.8}, "method": "One small cell of this glass, which a learned potential quenched from the melt. r²SCAN in the DFT code relaxed the atoms without spin, in a cell whose volume the potential had set, and HSE06 was run on the result. A gap lies between a cell's highest filled and lowest empty levels at Γ, so tail and defect states count. The formation energy is from the elements' crystals and O₂ and N₂ molecules, with no correction. The quench is many orders of magnitude faster than any real melt's, and the glass has no hydrogen or pores, so a deposited film may be denser or lighter. This composition may crystallise, unmix or lose nitrogen when it is really melted.", "check_against_measurements": "None of these values has been checked against measurements.", "atoms_in_the_cell": {"N": 5, "O": 46, "Si": 23, "Y": 5}, "shows_crystalline_order": false, "formation_energy_ev_per_atom": -2.841, "r2scan_gap_ev": 3.935, "hse06_gap_ev": 4.911, "relaxation": {"converged": true, "steps": 7, "energy_change_ev": -0.089, "largest_force_left_ev_per_angstrom": 0.054}, "structure_from_the_learned_potential": {"cubic_cell_side_angstrom": 10.354, "positions_angstrom": {"N": [[6.433, 5.839, 1.152], [7.246, 4.573, 9.131], [6.316, 9.13, 4.018], [1.627, 2.064, 2.123], [7.149, 2.893, 1.029]], "O": [[8.154, 1.773, 8.029], [1.817, 4.629, 7.133], [8.983, 6.731, 2.17], [4.907, 7.518, 5.925], [9.626, 7.885, 5.694], [4.118, 1.922, 2.464], [5.742, 7.928, 8.42], [10.284, 8.846, 3.344], [2.79, 0.839, 4.487], [2.832, 0.155, 7.26], [0.811, 0.053, 8.93], [6.538, 1.016, 5.856], [7.203, 9.026, 6.617], [8.553, 6.688, 9.916], [6.831, 2.771, 3.754], [7.272, 6.724, 4.987], [3.989, 7.484, 1.201], [1.406, 4.219, 4.544], [7.32, 0.539, 2.101], [3.385, 6.649, 8.062], [5.432, 5.412, 7.372], [3.222, 9.553, 9.89], [0.509, 8.086, 0.912], [8.695, 10.237, 4.846], [4.133, 4.828, 2.027], [5.755, 2.838, 7.496], [3.726, 3.591, 5.518], [6.059, 0.305, 8.369], [1.526, 2.227, 6.356], [5.192, 9.729, 1.383], [0.888, 6.807, 8.445], [0.8, 10.018, 5.643], [2.171, 4.621, 9.596], [8.471, 6.187, 7.254], [10.032, 2.323, 0.281], [8.094, 9.337, 9.155], [9.854, 4.503, 8.733], [9.2, 1.983, 2.723], [2.807, 9.869, 2.184], [7.288, 8.389, 1.416], [0.96, 6.459, 3.155], [10.334, 4.203, 2.348], [2.682, 1.815, 9.361], [9.483, 5.386, 4.789], [5.07, 3.961, 9.843], [5.162, 6.704, 3.443]], "Si": [[7.81, 6.893, 1.061], [6.572, 4.286, 0.329], [7.169, 9.988, 5.288], [9.972, 9.243, 4.865], [4.847, 6.928, 7.452], [6.497, 9.506, 2.304], [5.908, 7.528, 4.626], [8.725, 6.521, 5.684], [3.728, 9.125, 1.05], [0.315, 5.058, 3.694], [8.607, 5.469, 8.718], [6.788, 9.175, 8.192], [2.435, 0.265, 8.893], [0.082, 2.614, 1.873], [2.183, 3.706, 5.845], [2.056, 5.725, 8.385], [4.881, 6.274, 1.888], [2.026, 0.679, 5.921], [5.813, 4.198, 8.33], [0.059, 7.563, 2.34], [6.684, 1.521, 7.404], [2.756, 1.047, 2.821], [7.587, 2.161, 2.498]], "Y": [[0.72, 2.846, 8.665], [8.182, 1.18, 10.105], [3.177, 3.255, 0.66], [10.226, 8.41, 9.296], [4.871, 3.484, 3.764]]}}, "structure_relaxed_by_dft": {"cubic_cell_side_angstrom": 10.354, "positions_angstrom": {"N": [[6.435, 5.815, 1.154], [7.259, 4.561, 9.116], [6.322, 9.128, 4.028], [1.622, 2.072, 2.124], [7.146, 2.871, 0.999]], "O": [[8.1, 1.778, 8.051], [1.843, 4.648, 7.111], [8.982, 6.746, 2.183], [4.916, 7.498, 5.922], [9.615, 7.884, 5.67], [4.108, 1.939, 2.498], [5.783, 7.885, 8.414], [10.295, 8.867, 3.338], [2.757, 0.83, 4.5], [2.813, 0.157, 7.276], [0.801, 0.042, 8.951], [6.54, 1.024, 5.856], [7.2, 9.022, 6.606], [8.566, 6.675, 9.941], [6.856, 2.782, 3.746], [7.274, 6.708, 4.984], [3.973, 7.483, 1.212], [1.421, 4.212, 4.518], [7.288, 0.531, 2.116], [3.425, 6.651, 8.084], [5.446, 5.382, 7.336], [3.209, 9.541, 9.899], [0.532, 8.085, 0.928], [8.693, 10.248, 4.848], [4.135, 4.835, 2.025], [5.699, 2.804, 7.53], [3.73, 3.562, 5.516], [6.027, 0.262, 8.337], [1.521, 2.237, 6.361], [5.163, 9.745, 1.399], [0.929, 6.842, 8.41], [0.772, 10.027, 5.68], [2.175, 4.627, 9.573], [8.462, 6.205, 7.26], [10.09, 2.404, 0.243], [8.1, 9.333, 9.141], [9.866, 4.535, 8.709], [9.181, 1.936, 2.629], [2.789, 9.882, 2.182], [7.241, 8.361, 1.431], [0.948, 6.461, 3.17], [10.295, 4.197, 2.378], [2.678, 1.802, 9.389], [9.491, 5.375, 4.816], [5.069, 3.986, 9.839], [5.197, 6.718, 3.427]], "Si": [[7.803, 6.878, 1.077], [6.571, 4.273, 0.314], [7.169, 9.995, 5.292], [9.969, 9.249, 4.864], [4.877, 6.903, 7.446], [6.475, 9.505, 2.306], [5.921, 7.528, 4.63], [8.729, 6.521, 5.686], [3.706, 9.125, 1.061], [0.309, 5.059, 3.706], [8.611, 5.475, 8.718], [6.794, 9.158, 8.189], [2.415, 0.263, 8.913], [0.084, 2.625, 1.863], [2.193, 3.705, 5.831], [2.075, 5.744, 8.367], [4.881, 6.275, 1.882], [2.013, 0.679, 5.937], [5.821, 4.188, 8.333], [0.063, 7.568, 2.351], [6.642, 1.501, 7.413], [2.742, 1.057, 2.839], [7.568, 2.155, 2.484]], "Y": [[0.773, 2.915, 8.637], [8.267, 1.219, 10.093], [3.178, 3.246, 0.68], [10.24, 8.396, 9.304], [4.887, 3.507, 3.766]]}}, "run_times": ["a learned potential's quench at 7 K/ps in LAMMPS, 4 melts to a run, 4 runs (397 to 402 atoms): 4,011 to 4,076 s each on 4 vCPUs (AMD EPYC).", "a learned potential's quench of 6 small cells in LAMMPS (79 atoms): 309 s on 4 vCPUs (AMD EPYC).", "r²SCAN relaxation, 6 runs (79 to 81 atoms): 27 to 59 s each on 16 vCPUs (AMD EPYC, Intel Xeon).", "r²SCAN single point, 6 runs (79 to 81 atoms): 7 to 13 s each on 16 vCPUs (AMD EPYC, Intel Xeon).", "HSE06 single point, 6 runs (79 to 81 atoms): 11 to 14 s each on 16 vCPUs (AMD EPYC)."]}